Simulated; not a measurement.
{"material": "amorphous Ge₁₅Si₁₄Sb₉Se₃₇.₈S₂₄.₂", "family": "chalcogenide glasses", "design": {"Ge": 15, "As": 0, "Sb": 9, "Si": 14, "Ga": 0, "chalcogens": {"Se": 61, "S": 39}}, "nominal_atomic_percent": {"Ge": 15, "Si": 14, "Sb": 9, "Se": 37.82, "S": 24.18}, "method": "One small cell of this glass, which a learned potential quenched from the melt. r²SCAN-D3 in the DFT code relaxed the atoms without spin, in a cell whose volume the potential had set, and HSE06 was run on the result. A gap lies between a cell's highest filled and lowest empty levels at Γ. The gap without tail states leaves about four orbitals per hundred atoms out of each band. The formation energy is from the elements' crystals, with no correction. The quench is many orders of magnitude faster than any real melt's, and the glass has no hydrogen or pores, so a deposited film may be denser or lighter. This composition may crystallise or unmix when it is really melted. In tests r²SCAN-D3 lowered the potential's resting cells by 20 to 75 meV/atom, so the potential's structures are approximate.", "check_against_measurements": "None of these values has been checked against measurements.", "atoms_in_the_cell": {"Ge": 12, "S": 19, "Sb": 6, "Se": 30, "Si": 11}, "shows_crystalline_order": false, "formation_energy_ev_per_atom": -0.345, "r2scan_gap_ev": 1.718, "r2scan_gap_without_tail_states_ev": 2.153, "hse06_gap_ev": 2.139, "hse06_gap_without_tail_states_ev": 2.704, "relaxation": {"converged": true, "steps": 25, "energy_change_ev": -2.233, "largest_force_left_ev_per_angstrom": 0.043}, "structure_from_the_learned_potential": {"cubic_cell_side_angstrom": 13.271, "positions_angstrom": {"Ge": [[1.111, 2.93, 7.374], [6.498, 11.106, 1.78], [8.778, 1.559, 3.707], [9.124, 6.606, 12.109], [11.312, 9.87, 6.4], [2.941, 12.733, 5.279], [5.812, 0.205, 2.624], [12.7, 12.202, 0.409], [0.506, 11.971, 10.814], [10.666, 12.542, 8.917], [12.33, 1.687, 2.349], [6.206, 2.055, 11.336]], "S": [[10.109, 7.713, 0.516], [6.121, 6.524, 5.523], [0.819, 0.226, 12.439], [11.924, 4.627, 5.212], [3.656, 9.787, 7.089], [2.733, 13.212, 7.636], [11.463, 7.651, 6.741], [3.787, 8.236, 3.619], [12.805, 5.103, 11.489], [2.119, 1.526, 4.551], [9.597, 6.509, 3.933], [9.474, 4.393, 12.195], [5.869, 3.788, 12.715], [7.029, 2.031, 2.247], [10.819, 3.528, 8.926], [0.927, 2.531, 9.673], [6.722, 0.12, 12.325], [6.971, 10.094, 5.959], [5.63, 11.722, 8.843]], "Sb": [[3.466, 3.365, 12.635], [0.152, 5.603, 2.135], [3.366, 5.852, 7.995], [4.185, 2.773, 4.775], [7.901, 7.891, 6.587], [4.369, 12.583, 12.551]], "Se": [[6.962, 7.457, 12.428], [5.451, 0.355, 5.076], [11.899, 0.635, 4.595], [0.719, 5.547, 7.898], [3.734, 3.309, 7.389], [10.846, 0.184, 1.053], [2.066, 6.7, 0.747], [4.624, 10.289, 0.594], [2.014, 4.999, 3.912], [6.529, 8.167, 8.794], [10.115, 6.954, 10.003], [12.937, 7.786, 3.452], [9.882, 0.387, 10.88], [3.0, 5.402, 10.651], [8.414, 3.371, 5.399], [8.336, 10.864, 0.228], [12.215, 10.603, 11.98], [9.546, 0.657, 7.385], [10.201, 3.265, 2.316], [7.28, 2.829, 9.336], [12.982, 12.881, 8.77], [10.164, 10.284, 8.472], [5.373, 5.571, 2.204], [3.93, 1.703, 10.636], [0.462, 11.298, 2.374], [0.189, 10.74, 5.909], [7.392, 8.848, 2.903], [10.336, 10.521, 4.333], [3.789, 0.796, 1.389], [2.482, 10.677, 10.353]], "Si": [[3.275, 6.386, 2.634], [9.363, 1.928, 9.276], [0.959, 4.586, 9.992], [5.727, 7.339, 3.601], [10.024, 4.435, 4.264], [11.523, 6.712, 4.846], [5.724, 9.95, 7.655], [10.832, 4.848, 10.599], [3.529, 11.454, 8.445], [8.193, 8.645, 0.671], [12.319, 11.705, 4.163]]}}, "structure_relaxed_by_dft": {"cubic_cell_side_angstrom": 13.271, "positions_angstrom": {"Ge": [[0.941, 2.893, 7.64], [6.407, 11.462, 2.682], [8.698, 1.641, 3.541], [8.898, 6.966, 12.215], [11.292, 10.051, 6.291], [3.613, 12.392, 5.483], [5.946, 0.794, 2.346], [12.688, 12.277, 0.246], [0.722, 11.859, 10.724], [11.211, 12.91, 8.715], [12.485, 1.813, 2.268], [6.24, 1.951, 11.107]], "S": [[9.867, 7.955, 0.696], [5.9, 5.71, 5.118], [1.139, 0.013, 12.423], [11.997, 4.767, 5.265], [3.795, 9.15, 7.292], [3.672, 12.678, 7.906], [11.241, 7.834, 6.758], [3.47, 7.826, 3.78], [12.674, 5.763, 11.318], [2.091, 0.909, 5.133], [9.535, 6.442, 3.999], [9.44, 4.769, 12.218], [6.167, 3.8, 12.378], [7.028, 2.693, 2.266], [10.657, 4.052, 8.886], [0.813, 2.877, 9.986], [6.774, 0.12, 12.252], [7.315, 8.955, 6.599], [5.856, 10.313, 9.515]], "Sb": [[3.797, 3.398, 12.676], [13.023, 6.074, 1.718], [3.314, 5.849, 7.808], [3.738, 2.623, 4.822], [7.685, 6.512, 6.662], [4.372, 12.636, 12.618]], "Se": [[6.758, 7.859, 12.588], [5.587, 0.805, 4.983], [11.983, 0.656, 4.404], [0.569, 5.54, 7.765], [3.633, 3.21, 7.466], [10.974, 0.449, 0.809], [1.694, 7.368, 0.567], [4.557, 10.839, 1.145], [1.62, 4.656, 2.87], [6.055, 6.625, 8.817], [9.804, 7.412, 10.085], [12.914, 7.891, 3.571], [10.294, 0.647, 10.673], [2.896, 5.914, 10.395], [8.588, 3.291, 5.53], [8.315, 11.069, 1.082], [12.163, 10.742, 11.751], [10.298, 1.189, 7.17], [10.338, 3.3, 2.362], [7.317, 2.481, 9.044], [0.317, 12.896, 8.639], [10.395, 10.699, 8.391], [4.974, 5.672, 1.676], [3.92, 1.897, 10.567], [0.325, 11.21, 2.165], [0.187, 10.771, 5.663], [7.043, 8.578, 3.157], [10.205, 10.673, 4.282], [3.768, 1.306, 1.174], [2.493, 10.277, 10.502]], "Si": [[2.908, 6.43, 2.243], [9.582, 2.156, 9.118], [0.842, 4.965, 9.958], [5.424, 6.992, 3.481], [10.108, 4.394, 4.358], [11.46, 6.814, 4.898], [5.777, 8.783, 8.051], [10.669, 5.34, 10.573], [3.887, 10.777, 8.729], [7.943, 8.87, 1.02], [12.253, 11.752, 3.944]]}}, "run_times": ["a learned potential's quench at 0.5 K/ps in LAMMPS, 4 melts to a run, 4 runs (399 to 401 atoms): 5,338 to 6,087 s each on 4 vCPUs (AMD EPYC).", "a learned potential's quench of 6 small cells in LAMMPS (80 atoms): 190 s on 4 vCPUs (AMD EPYC).", "r²SCAN-D3 relaxation, 6 runs (78 to 83 atoms): 160 to 401 s each on 16 vCPUs (AMD EPYC, Intel Xeon).", "r²SCAN-D3 single point, 6 runs (78 to 83 atoms): 10 to 13 s each on 16 vCPUs (Intel Xeon).", "HSE06 single point, 6 runs (78 to 83 atoms): 28 to 39 s each on 16 vCPUs (Intel Xeon)."]}